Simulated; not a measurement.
{"material": "P2₁/c SrNb₂O₆(101) on P4₂/mnm MgF₂(101)", "family": "junctions of semiconductors and insulators", "design": {"substrate": "MgF2", "film": "SrNb2O6", "fit": 1}, "method": "One abrupt interface between two stoichiometric slabs in vacuum, at 0 K, with the film strained to the substrate. Indices are on the axes of each space group's standard setting. Each crystal was relaxed beforehand in r²SCAN+rVV10 in VASP. The learned potential PET-MAD ranked its faces and endings, and with D3 chose the arrangement, and but for magnetic metals and some other magnets set the film's thinning and inner displacements and each slab's far face, which DFT holds as they are. r²SCAN+rVV10 in our DFT code (PAW, 480 eV, dipole correction) relaxed up to 6 Å on each side of the interface, and the same atoms of each slab alone, for up to three pairs of endings. The values are those of the pair with the highest work of separation less the cost of its two cuts, which is the potential's less what the bare slabs gain in DFT. Band edges are those of the unstrained bulk crystals in HSE06, plus any spin–orbit shift from r²SCAN in VASP, lined up by the atoms' potentials in each slab's middle, and followed to the interface along any field there.", "check_against_measurements": {"summary": "The valence offsets were compared with published measurements on 103 pairs, whatever face was measured, and the conduction offsets on 40, many of them derived from measured gaps. They were 0.91 and 0.93 eV off (root mean square). Half of the valence offsets were within 0.38 eV, but 19 missed by over 1 eV, and the worst by 3.9 eV. Sorted afterwards, those with a face that is said to be made neutral by a partly filled plane, or with a warning of a field, did no better than predicting no change, and those with a gap of over 6 eV were about 1.2 eV off. The work and the dipole are unchecked. About a fifth of the library was added after this comparison: most of its magnets, ordered alloys and semimetals, every crystal of over 24 atoms, and those with Pr, Nd or a noble gas.", "properties": {"valence offset": {"bar": "missed, with a mean error in a change of 0.92 eV, against a bar of 0.35 and 1.76 for predicting no change", "least_change_taken_as_resolved": "0.95 eV"}, "conduction offset": {"bar": "missed, with a mean error in a change of 0.70 eV, against a bar of 0.35 and 1.42 for predicting no change", "least_change_taken_as_resolved": "0.95 eV"}}}, "warnings": ["Only those faces of SrNb₂O₆ that have small cells were tried, so it may have one of lower energy.", "Nothing tests how far the two crystals would react in time, or whether this interface could be grown. Other faces, endings or oxygen contents can give very different values."], "caution": "Some of these results are doubtful; see the notes after them.", "substrate": {"formula": "MgF2", "space_group": "P4_2/mnm", "lattice_lengths_A": [4.586, 4.586, 3.027], "face": "(101)", "cells_in_the_ending": 1, "outer_planes_before_relaxing": "F₂, Mg₂ at 0.8 Å, F₂ at 1.5 Å, F₂ at 2.5 Å", "on_the_relaxed_bare_face": "each element's outermost atom lies at a depth of 0.0 Å for F and 0.8 Å for Mg", "hse06_gap_eV": 9.63, "r2scan_rvv10_gap_without_spin_orbit_coupling_eV": 8.14, "spin_orbit_coupling_included": false, "bare_ionisation_energy_eV": 10.64, "bare_electron_affinity_eV": 1.01}, "film": {"formula": "SrNb2O6", "space_group": "P2_1/c", "lattice_lengths_A": [7.688, 5.586, 11.003], "face": "(101)", "cells_in_the_ending": 1, "outer_planes_before_relaxing": "O, O₂ at 0.6 Å, Nb₂O₂ at 1.0 Å, SrO at 1.5 Å (the cut goes through a plane of O₂, and leaves it partly filled, with O)", "on_the_relaxed_bare_face": "each element's outermost atom lies at a depth of 0.0 Å for O, 1.4 Å for Sr and 1.5 Å for Nb", "note": "The lattice lengths are the unstrained crystal's, and the bare levels the strained film's.", "hse06_gap_eV": 4.51, "r2scan_rvv10_gap_without_spin_orbit_coupling_eV": 3.51, "spin_orbit_coupling_included": true, "bare_ionisation_energy_eV": 8.44, "bare_electron_affinity_eV": 3.93}, "fit": "1 cell of SrNb₂O₆(101) on 3 of MgF₂(101), with [010] along [10-1], in 75.6 Å² and 252 atoms; the film is strained by +2.2% and −1.6% in the plane and +0.1% along its normal", "values": {"valence_offset_eV": 1.93, "conduction_offset_eV": -3.19, "work_of_separation_J_per_m2": 0.87, "shortest_distance_across_A": 2.01, "interface_dipole_eV": -0.27, "alignment": "straddling (type I), with the lower conduction edge in SrNb₂O₆ and the higher valence edge in SrNb₂O₆"}, "standard_errors": {}, "definitions": {"valence_offset_eV": "The film's valence edge less the substrate's.", "conduction_offset_eV": "The film's conduction edge less the substrate's.", "work_of_separation_J_per_m2": "The energy to part the interface into two relaxed slabs, with the film still strained.", "shortest_distance_across_A": "The shortest distance between an atom of the substrate and one of the film.", "interface_dipole_eV": "How far joining raises the film's levels against the substrate's, from where a common vacuum level puts them."}, "search": ["the learned potential PET-MAD, with D3's dispersion, relaxed 32 placings, and has a work of separation of 0.88 J/m² for this one", "MgF₂ ends, before relaxing and in one cell of its face, in F₂, Mg₂ at 0.8 Å, F₂ at 1.5 Å, F₂ at 2.5 Å", "SrNb₂O₆ ends, before relaxing and in one cell of its face, in O, O₂ at 0.6 Å, Nb₂O₂ at 1.0 Å, SrO at 1.5 Å (the cut goes through a plane of O₂, and leaves it partly filled, with O)"], "other_endings": [], "bonding": "shortest distance across 2.01 Å (O–Mg, the film's atom first); contacts within 1.17 times their covalent radii and 0.7 Å of both atoms' shortest: O–Mg 6.6 per nm² at 2.01–2.33 Å, Nb–F 2.6 per nm² at 2.11–2.29 Å, Sr–F 2.6 per nm² at 2.41–2.88 Å", "structure": {"cell_A": [[0.0, 5.495, 0.0], [-13.759, 0.0, 0.0], [0.0, 0.0, 53.76]], "symbols": "F F Mg Mg F F F F Mg Mg F F F F Mg Mg F F F F Mg Mg F F F F Mg Mg F F F F Mg Mg F F F F Mg Mg F F F F Mg Mg F F F F Mg Mg F F F F Mg Mg F F F F Mg Mg F F F F Mg Mg F F F F Mg Mg F F F F Mg Mg F F F F Mg Mg F F F F Mg Mg F F F F Mg Mg F F F F Mg Mg F F F F Mg Mg F F F F Mg Mg F F F F Mg Mg F F F F Mg Mg F F F F Mg Mg F F F F Mg Mg F F O O O O Nb O Nb Sr O O Sr Nb O Nb O O O O O O O O Nb O Nb Sr O O Sr Nb O Nb O O O O O O O O Nb O Nb Sr O O Sr Nb O Nb O O O O O O O O Nb O Nb Sr O O Sr Nb O Nb O O O O O O O O Nb O Nb Sr O O Sr Nb O Nb O O O O O O O O Nb O Nb Sr O O Sr Nb O Nb O O O O", "substrate_atoms": 144, "positions_from_the_learned_potential_A": [[-7.79, 5.0, 7.37], [-8.26, 2.26, 7.37], [-9.04, 0.72, 8.16], [-7.01, 3.47, 8.16], [-5.99, 1.84, 8.83], [-5.48, 4.58, 8.83], [-7.78, 3.35, 9.95], [-8.27, 0.6, 9.95], [-9.19, 4.5, 10.66], [-6.86, 1.75, 10.66], [-5.98, 0.16, 11.43], [-5.48, 2.9, 11.43], [-7.78, 1.68, 12.44], [-8.27, 4.43, 12.44], [-9.17, 2.84, 13.2], [-6.88, 0.09, 13.2], [-5.97, 4.0, 13.97], [-5.49, 1.25, 13.97], [-7.78, 0.01, 14.96], [-8.27, 2.76, 14.96], [-9.17, 1.17, 15.73], [-6.88, 3.92, 15.73], [-5.97, 2.33, 16.49], [-5.49, 5.08, 16.49], [-7.78, 3.84, 17.49], [-8.27, 1.1, 17.49], [-9.17, 5.0, 18.25], [-6.88, 2.25, 18.25], [-5.97, 0.66, 19.02], [-5.49, 3.41, 19.02], [-7.78, 2.18, 20.02], [-8.27, 4.92, 20.02], [-9.17, 3.33, 20.78], [-6.88, 0.59, 20.78], [-5.97, 4.49, 21.56], [-5.49, 1.75, 21.58], [-7.74, 0.52, 22.57], [-8.25, 3.28, 22.55], [-9.14, 1.65, 23.29], [-6.88, 4.42, 23.34], [-6.06, 2.82, 24.15], [-5.46, 0.04, 24.14], [-7.76, 4.54, 25.18], [-8.46, 1.77, 25.14], [-9.32, 0.06, 25.99], [-7.03, 2.92, 25.92], [-6.5, 1.19, 26.54], [-5.32, 3.72, 26.69], [-3.21, 5.0, 7.37], [-3.68, 2.26, 7.37], [-4.46, 0.72, 8.16], [-2.42, 3.47, 8.16], [-1.4, 1.84, 8.83], [-0.9, 4.58, 8.83], [-3.2, 3.35, 9.95], [-3.68, 0.6, 9.95], [-4.61, 4.5, 10.66], [-2.27, 1.75, 10.66], [-1.4, 0.16, 11.43], [-0.9, 2.9, 11.43], [-3.2, 1.68, 12.44], [-3.68, 4.43, 12.44], [-4.59, 2.84, 13.2], [-2.29, 0.09, 13.2], [-1.39, 4.0, 13.97], [-0.9, 1.25, 13.97], [-3.2, 0.01, 14.96], [-3.68, 2.76, 14.96], [-4.59, 1.17, 15.73], [-2.29, 3.92, 15.73], [-1.39, 2.33, 16.49], [-0.9, 5.08, 16.49], [-3.2, 3.84, 17.49], [-3.68, 1.1, 17.49], [-4.59, 5.0, 18.25], [-2.29, 2.25, 18.25], [-1.39, 0.66, 19.02], [-0.9, 3.41, 19.02], [-3.2, 2.18, 20.02], [-3.68, 4.92, 20.02], [-4.59, 3.33, 20.78], [-2.29, 0.59, 20.78], [-1.44, 4.46, 21.55], [-0.91, 1.74, 21.53], [-3.2, 0.52, 22.6], [-3.73, 3.28, 22.62], [-4.6, 1.68, 23.39], [-2.31, 4.4, 23.4], [-1.42, 2.78, 24.12], [-0.83, 0.01, 23.97], [-3.09, 4.31, 25.34], [-3.75, 1.59, 25.21], [-4.64, 5.44, 25.93], [-2.14, 2.54, 26.0], [-1.31, 0.9, 26.38], [-0.66, 3.73, 26.69], [-12.38, 5.0, 7.37], [-12.85, 2.26, 7.37], [-13.63, 0.72, 8.16], [-11.6, 3.47, 8.16], [-10.57, 1.84, 8.83], [-10.07, 4.58, 8.83], [-12.37, 3.35, 9.95], [-12.86, 0.6, 9.95], [-0.02, 4.5, 10.66], [-11.45, 1.75, 10.66], [-10.57, 0.16, 11.43], [-10.07, 2.9, 11.43], [-12.37, 1.68, 12.44], [-12.85, 4.43, 12.44], [0.0, 2.84, 13.2], [-11.47, 0.09, 13.2], [-10.56, 4.0, 13.97], [-10.08, 1.25, 13.97], [-12.37, 0.01, 14.96], [-12.85, 2.76, 14.96], [0.0, 1.17, 15.73], [-11.47, 3.92, 15.73], [-10.56, 2.33, 16.49], [-10.08, 5.08, 16.49], [-12.37, 3.84, 17.49], [-12.85, 1.1, 17.49], [0.0, 5.0, 18.25], [-11.47, 2.25, 18.25], [-10.56, 0.66, 19.02], [-10.08, 3.41, 19.02], [-12.37, 2.18, 20.02], [-12.85, 4.92, 20.02], [0.0, 3.33, 20.78], [-11.47, 0.59, 20.78], [-10.55, 4.5, 21.5], [-10.02, 1.7, 21.49], [-12.36, 0.55, 22.51], [-12.87, 3.27, 22.51], [-0.02, 1.67, 23.3], [-11.46, 4.46, 23.22], [-10.57, 2.82, 23.81], [-10.1, 0.11, 24.09], [-12.4, 4.21, 24.89], [-12.79, 1.54, 25.02], [-13.66, 5.37, 25.74], [-11.35, 2.71, 25.55], [-10.61, 1.38, 26.65], [-10.17, 3.9, 26.36], [-11.25, 4.13, 46.39], [-4.64, 2.55, 45.97], [-7.56, 1.02, 45.57], [-0.56, 3.48, 45.47], [-10.4, 4.54, 44.94], [-2.7, 5.41, 45.35], [-3.76, 1.46, 44.87], [-6.38, 4.37, 45.01], [-8.77, 3.55, 44.89], [-10.23, 0.96, 44.69], [-12.69, 1.93, 44.49], [-1.55, 4.26, 44.24], [-2.62, 2.54, 43.88], [-8.41, 1.66, 44.16], [-5.09, 0.68, 43.85], [-11.63, 4.03, 43.65], [-0.41, 0.15, 43.53], [-6.85, 2.74, 43.24], [-7.7, 0.34, 42.98], [-0.31, 3.21, 42.75], [-2.91, 4.72, 42.45], [-9.58, 2.41, 42.34], [-6.02, 1.42, 42.07], [-11.96, 0.87, 42.13], [-12.95, 4.58, 42.03], [-1.79, 1.45, 41.71], [-4.44, 2.37, 41.63], [-5.56, 5.09, 41.42], [-8.03, 4.15, 41.24], [-10.73, 1.83, 41.03], [-11.76, 3.61, 40.94], [-3.9, 4.25, 40.97], [-0.38, 5.16, 40.7], [-7.09, 1.82, 40.61], [-9.64, 0.41, 40.32], [-2.29, 3.16, 40.01], [-3.06, 0.1, 39.9], [-9.47, 2.85, 39.58], [-12.02, 1.45, 39.3], [-4.98, 3.6, 39.2], [-1.42, 4.51, 38.96], [-7.36, 5.14, 38.93], [-8.36, 1.44, 38.9], [-11.07, 4.57, 38.64], [-13.57, 3.64, 38.44], [-0.93, 0.88, 38.31], [-3.41, 1.82, 38.11], [-6.13, 4.19, 37.87], [-7.14, 2.41, 37.83], [-13.09, 1.77, 37.79], [-9.52, 0.86, 37.56], [-2.49, 4.19, 37.46], [-5.03, 0.11, 37.18], [-11.44, 2.85, 36.86], [-12.2, 0.42, 36.76], [-4.86, 3.15, 36.44], [-7.4, 4.57, 36.15], [-0.37, 2.4, 36.05], [-10.56, 1.49, 35.82], [-2.74, 0.85, 35.79], [-3.76, 4.56, 35.75], [-6.47, 1.43, 35.5], [-8.96, 2.38, 35.31], [-10.07, 5.12, 35.17], [-12.58, 4.19, 34.97], [-1.53, 1.82, 34.71], [-2.52, 3.62, 34.68], [-8.47, 4.24, 34.66], [-4.91, 5.16, 34.41], [-11.62, 1.82, 34.32], [-0.41, 0.41, 34.03], [-6.82, 3.16, 33.72], [-7.59, 0.1, 33.61], [-0.24, 2.85, 33.29], [-2.84, 1.44, 33.07], [-9.48, 3.6, 32.87], [-6.0, 4.51, 32.67], [-11.84, 5.15, 32.64], [-12.88, 1.45, 32.59], [-1.83, 4.64, 32.39], [-4.34, 3.71, 32.17], [-5.51, 0.91, 32.05], [-8.02, 1.77, 31.79], [-10.66, 4.16, 31.55], [-11.65, 2.38, 31.5], [-3.91, 1.84, 31.62], [-0.31, 0.92, 31.29], [-7.01, 4.04, 31.17], [-9.52, 0.01, 30.76], [-2.21, 2.93, 30.71], [-3.05, 0.57, 30.49], [-9.47, 3.08, 30.03], [-12.07, 4.61, 29.96], [-4.94, 2.52, 29.81], [-1.47, 1.64, 29.53], [-6.92, 0.52, 29.57], [-8.23, 4.38, 29.36], [-10.97, 1.24, 29.03], [-13.46, 2.34, 28.93], [-1.16, 5.2, 29.03], [-3.53, 4.29, 28.92], [-5.92, 1.63, 28.53], [-7.29, 3.12, 28.22], [-13.34, 4.27, 28.65], [-8.98, 5.37, 28.07], [-2.38, 2.33, 28.13], [-4.55, 0.61, 27.82], [-12.49, 5.23, 27.4]], "relaxed_positions_A": [[-7.79, 5.0, 7.37], [-8.26, 2.26, 7.37], [-9.04, 0.72, 8.16], [-7.01, 3.47, 8.16], [-5.99, 1.84, 8.83], [-5.48, 4.58, 8.83], [-7.78, 3.35, 9.95], [-8.27, 0.6, 9.95], [-9.19, 4.5, 10.66], [-6.86, 1.75, 10.66], [-5.98, 0.16, 11.43], [-5.48, 2.9, 11.43], [-7.78, 1.68, 12.44], [-8.27, 4.43, 12.44], [-9.17, 2.84, 13.2], [-6.88, 0.09, 13.2], [-5.97, 4.0, 13.97], [-5.49, 1.25, 13.97], [-7.78, 0.01, 14.96], [-8.27, 2.76, 14.96], [-9.17, 1.17, 15.73], [-6.88, 3.92, 15.73], [-5.97, 2.33, 16.49], [-5.49, 5.08, 16.49], [-7.78, 3.84, 17.49], [-8.27, 1.1, 17.49], [-9.17, 5.0, 18.25], [-6.88, 2.25, 18.25], [-5.97, 0.66, 19.02], [-5.49, 3.41, 19.02], [-7.78, 2.18, 20.02], [-8.27, 4.92, 20.02], [-9.17, 3.33, 20.78], [-6.88, 0.59, 20.78], [-5.97, 4.5, 21.57], [-5.49, 1.75, 21.6], [-7.74, 0.52, 22.58], [-8.25, 3.27, 22.56], [-9.14, 1.65, 23.3], [-6.88, 4.42, 23.35], [-6.06, 2.83, 24.18], [-5.46, 0.03, 24.16], [-7.75, 4.55, 25.2], [-8.48, 1.78, 25.16], [-9.31, 0.06, 26.0], [-7.05, 2.92, 25.94], [-6.54, 1.19, 26.58], [-5.3, 3.66, 26.74], [-3.21, 5.0, 7.37], [-3.68, 2.26, 7.37], [-4.46, 0.72, 8.16], [-2.42, 3.47, 8.16], [-1.4, 1.84, 8.83], [-0.9, 4.58, 8.83], [-3.2, 3.35, 9.95], [-3.68, 0.6, 9.95], [-4.61, 4.5, 10.66], [-2.27, 1.75, 10.66], [-1.4, 0.16, 11.43], [-0.9, 2.9, 11.43], [-3.2, 1.68, 12.44], [-3.68, 4.43, 12.44], [-4.59, 2.84, 13.2], [-2.29, 0.09, 13.2], [-1.39, 4.0, 13.97], [-0.9, 1.25, 13.97], [-3.2, 0.01, 14.96], [-3.68, 2.76, 14.96], [-4.59, 1.17, 15.73], [-2.29, 3.92, 15.73], [-1.39, 2.33, 16.49], [-0.9, 5.08, 16.49], [-3.2, 3.84, 17.49], [-3.68, 1.1, 17.49], [-4.59, 5.0, 18.25], [-2.29, 2.25, 18.25], [-1.39, 0.66, 19.02], [-0.9, 3.41, 19.02], [-3.2, 2.18, 20.02], [-3.68, 4.92, 20.02], [-4.59, 3.33, 20.78], [-2.29, 0.59, 20.78], [-1.44, 4.46, 21.55], [-0.91, 1.74, 21.54], [-3.2, 0.52, 22.61], [-3.73, 3.28, 22.63], [-4.6, 1.68, 23.41], [-2.31, 4.39, 23.4], [-1.41, 2.77, 24.14], [-0.83, -0.0, 23.98], [-3.09, 4.29, 25.35], [-3.75, 1.58, 25.23], [-4.64, 5.41, 25.94], [-2.14, 2.52, 26.01], [-1.33, 0.86, 26.39], [-0.63, 3.7, 26.71], [-12.38, 5.0, 7.37], [-12.85, 2.26, 7.37], [-13.63, 0.72, 8.16], [-11.6, 3.47, 8.16], [-10.57, 1.84, 8.83], [-10.07, 4.58, 8.83], [-12.37, 3.35, 9.95], [-12.86, 0.6, 9.95], [-0.02, 4.5, 10.66], [-11.45, 1.75, 10.66], [-10.57, 0.16, 11.43], [-10.07, 2.9, 11.43], [-12.37, 1.68, 12.44], [-12.85, 4.43, 12.44], [0.0, 2.84, 13.2], [-11.47, 0.09, 13.2], [-10.56, 4.0, 13.97], [-10.08, 1.25, 13.97], [-12.37, 0.01, 14.96], [-12.85, 2.76, 14.96], [0.0, 1.17, 15.73], [-11.47, 3.92, 15.73], [-10.56, 2.33, 16.49], [-10.08, 5.08, 16.49], [-12.37, 3.84, 17.49], [-12.85, 1.1, 17.49], [0.0, 5.0, 18.25], [-11.47, 2.25, 18.25], [-10.56, 0.66, 19.02], [-10.08, 3.41, 19.02], [-12.37, 2.18, 20.02], [-12.85, 4.92, 20.02], [0.0, 3.33, 20.78], [-11.47, 0.59, 20.78], [-10.55, 4.5, 21.51], [-10.02, 1.7, 21.5], [-12.36, 0.54, 22.51], [-12.87, 3.26, 22.51], [-0.01, 1.67, 23.3], [-11.46, 4.45, 23.23], [-10.57, 2.82, 23.82], [-10.1, 0.11, 24.1], [-12.39, 4.21, 24.9], [-12.8, 1.54, 25.03], [-13.66, 5.36, 25.75], [-11.35, 2.71, 25.56], [-10.62, 1.37, 26.67], [-10.15, 3.89, 26.37], [-11.26, 4.14, 46.41], [-4.65, 2.56, 45.99], [-7.57, 1.03, 45.59], [-0.57, 3.49, 45.49], [-10.41, 4.55, 44.95], [-2.71, 5.41, 45.37], [-3.77, 1.47, 44.89], [-6.39, 4.37, 45.03], [-8.78, 3.55, 44.9], [-10.24, 0.96, 44.71], [-12.7, 1.93, 44.51], [-1.56, 4.27, 44.26], [-2.63, 2.54, 43.9], [-8.42, 1.67, 44.18], [-5.1, 0.69, 43.87], [-11.64, 4.03, 43.67], [-0.41, 0.15, 43.55], [-6.86, 2.74, 43.26], [-7.71, 0.34, 43.0], [-0.32, 3.22, 42.77], [-2.92, 4.73, 42.47], [-9.59, 2.41, 42.36], [-6.03, 1.43, 42.09], [-11.97, 0.87, 42.14], [-12.96, 4.59, 42.05], [-1.8, 1.46, 41.73], [-4.45, 2.37, 41.65], [-5.57, 5.09, 41.44], [-8.04, 4.15, 41.26], [-10.74, 1.83, 41.05], [-11.77, 3.62, 40.96], [-3.91, 4.25, 40.99], [-0.39, 5.16, 40.72], [-7.1, 1.82, 40.63], [-9.65, 0.41, 40.34], [-2.3, 3.17, 40.03], [-3.07, 0.1, 39.92], [-9.48, 2.86, 39.6], [-12.03, 1.45, 39.32], [-4.99, 3.6, 39.22], [-1.43, 4.51, 38.98], [-7.37, 5.15, 38.95], [-8.37, 1.45, 38.92], [-11.08, 4.57, 38.66], [-13.58, 3.64, 38.46], [-0.94, 0.89, 38.33], [-3.42, 1.83, 38.13], [-6.14, 4.19, 37.89], [-7.15, 2.41, 37.85], [-13.1, 1.77, 37.81], [-9.53, 0.86, 37.58], [-2.5, 4.2, 37.48], [-5.03, 0.11, 37.2], [-11.45, 2.85, 36.88], [-12.21, 0.42, 36.77], [-4.87, 3.16, 36.46], [-7.41, 4.57, 36.17], [-0.38, 2.41, 36.07], [-10.57, 1.5, 35.84], [-2.75, 0.86, 35.8], [-3.77, 4.57, 35.77], [-6.48, 1.43, 35.52], [-8.96, 2.38, 35.32], [-10.08, 5.12, 35.19], [-12.59, 4.19, 34.99], [-1.54, 1.82, 34.73], [-2.53, 3.62, 34.7], [-8.48, 4.25, 34.68], [-4.92, 5.16, 34.43], [-11.63, 1.82, 34.34], [-0.42, 0.41, 34.05], [-6.83, 3.17, 33.74], [-7.6, 0.1, 33.62], [-0.25, 2.86, 33.31], [-2.85, 1.43, 33.1], [-9.5, 3.61, 32.9], [-6.0, 4.52, 32.69], [-11.85, 5.16, 32.65], [-12.89, 1.45, 32.61], [-1.83, 4.63, 32.4], [-4.34, 3.7, 32.2], [-5.51, 0.91, 32.06], [-8.03, 1.78, 31.83], [-10.67, 4.16, 31.56], [-11.66, 2.39, 31.53], [-3.91, 1.83, 31.63], [-0.31, 0.91, 31.3], [-7.01, 4.06, 31.18], [-9.53, 0.02, 30.79], [-2.23, 2.91, 30.73], [-3.05, 0.55, 30.51], [-9.49, 3.09, 30.06], [-12.07, 4.6, 29.97], [-4.93, 2.51, 29.83], [-1.46, 1.62, 29.55], [-6.94, 0.55, 29.59], [-8.23, 4.4, 29.38], [-10.96, 1.25, 29.05], [-13.46, 2.33, 28.96], [-1.15, 5.18, 29.04], [-3.52, 4.27, 28.92], [-5.92, 1.64, 28.55], [-7.3, 3.14, 28.25], [-13.33, 4.26, 28.65], [-8.99, 5.37, 28.09], [-2.37, 2.31, 28.14], [-4.58, 0.59, 27.84], [-12.48, 5.21, 27.41]], "largest_force_eV_per_A": 0.011}, "notes_on_the_results": {"warnings": ["SrNb₂O₆'s bare levels, and so the dipole, are those of its partly filled plane, and may be far from a real surface's. So may the line-up, where the crystals hardly bond."]}, "run_times": ["structure search with the learned potential PET-MAD and D3 (252 atoms): 632 s on 16 vCPUs (AMD EPYC).", "r²SCAN+rVV10 potentials and edges of a bulk crystal in our DFT code, 2 runs (6 to 36 atoms): 3 to 17 s each on 16 vCPUs (AMD EPYC).", "HSE06 band edges of a bulk crystal in our DFT code (6 atoms): 5 s on 16 vCPUs (Intel Xeon).", "HSE06 band edges of a bulk crystal in our DFT code (36 atoms): 12 s on 60 vCPUs (AMD EPYC).", "r²SCAN+rVV10 relaxation of a slab in our DFT code, 3 runs (108 to 252 atoms): 113 to 1,392 s each on 16 vCPUs (AMD EPYC).", "r²SCAN+rVV10 single point of a slab in our DFT code, 3 runs (108 to 252 atoms): 48 to 235 s each on 16 vCPUs (AMD EPYC)."]}